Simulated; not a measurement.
{"material": "Cmcm Al₂TiO₅(010) on Cmcm Sr₂Ta₂O₇(010)", "family": "junctions of semiconductors and insulators", "design": {"substrate": "Sr2Ta2O7", "film": "Al2TiO5", "fit": 1}, "method": "One abrupt interface between two stoichiometric slabs in vacuum, at 0 K, with the film strained to the substrate. Indices are on the axes of each space group's standard setting. Each crystal was relaxed beforehand in r²SCAN+rVV10 in VASP. The learned potential PET-MAD ranked its faces and endings, and with D3 chose the arrangement, and but for magnetic metals and some other magnets set the film's thinning and inner displacements and each slab's far face, which DFT holds as they are. r²SCAN+rVV10 in our DFT code (PAW, 480 eV, dipole correction) relaxed up to 6 Å on each side of the interface, and the same atoms of each slab alone, for up to three pairs of endings. The values are those of the pair with the highest work of separation less the cost of its two cuts, which is the potential's less what the bare slabs gain in DFT. Band edges are those of the unstrained bulk crystals in HSE06, plus any spin–orbit shift from r²SCAN in VASP, lined up by the atoms' potentials in each slab's middle, and followed to the interface along any field there.", "check_against_measurements": {"summary": "The valence offsets were compared with published measurements on 103 pairs, whatever face was measured, and the conduction offsets on 40, many of them derived from measured gaps. They were 0.91 and 0.93 eV off (root mean square). Half of the valence offsets were within 0.38 eV, but 19 missed by over 1 eV, and the worst by 3.9 eV. Sorted afterwards, those with a face that is said to be made neutral by a partly filled plane, or with a warning of a field, did no better than predicting no change, and those with a gap of over 6 eV were about 1.2 eV off. The work and the dipole are unchecked. About a fifth of the library was added after this comparison: most of its magnets, ordered alloys and semimetals, every crystal of over 24 atoms, and those with Pr, Nd or a noble gas.", "properties": {"valence offset": {"bar": "missed, with a mean error in a change of 0.92 eV, against a bar of 0.35 and 1.76 for predicting no change", "least_change_taken_as_resolved": "0.95 eV"}, "conduction offset": {"bar": "missed, with a mean error in a change of 0.70 eV, against a bar of 0.35 and 1.42 for predicting no change", "least_change_taken_as_resolved": "0.95 eV"}}}, "known_limit": "Our DFT code often warns that a k-mesh, which is shifted off Γ, lacks the crystal's symmetry. For 107 bulk crystals with that warning, the HSE06 gaps were within 0.1 eV of VASP's. Its effect on the slabs is untested.", "warnings": ["Nothing tests whether the two crystals would react, or whether this interface could be grown. Other faces, endings or oxygen contents can give very different values."], "substrate": {"formula": "Sr2Ta2O7", "space_group": "Cmcm", "lattice_lengths_A": [3.955, 27.185, 5.689], "face": "(010)", "cells_in_the_ending": 1, "outer_planes_before_relaxing": "SrO₂, TaO at 1.6 Å", "hse06_gap_eV": 4.36, "r2scan_rvv10_gap_without_spin_orbit_coupling_eV": 3.43, "spin_orbit_coupling_included": true, "bare_ionisation_energy_eV": 7.54, "bare_electron_affinity_eV": 3.19}, "film": {"formula": "Al2TiO5", "space_group": "Cmcm", "lattice_lengths_A": [3.59, 9.327, 9.641], "face": "(010)", "cells_in_the_ending": 1, "outer_planes_before_relaxing": "O₂, Al₂ at 0.9 Å, TiO₂ at 1.3 Å, O₂ at 1.9 Å", "note": "The lattice lengths are the unstrained crystal's, and the bare levels the strained film's.", "hse06_gap_eV": 4.72, "r2scan_rvv10_gap_without_spin_orbit_coupling_eV": 3.43, "spin_orbit_coupling_included": false, "bare_ionisation_energy_eV": 9.2, "bare_electron_affinity_eV": 4.48}, "fit": "2 cells of Al₂TiO₅(010) on 3 of Sr₂Ta₂O₇(010), with [100] along [10-1], in 67.5 Å² and 260 atoms; the film is strained by +1.2% and −3.6% in the plane and +1.4% along its normal", "values": {"valence_offset_eV": -2.38, "conduction_offset_eV": -2.02, "work_of_separation_J_per_m2": 0.47, "shortest_distance_across_A": 2.64, "interface_dipole_eV": -0.73, "alignment": "staggered (type II), with the lower conduction edge in Al₂TiO₅ and the higher valence edge in Sr₂Ta₂O₇"}, "standard_errors": {}, "definitions": {"valence_offset_eV": "The film's valence edge less the substrate's.", "conduction_offset_eV": "The film's conduction edge less the substrate's.", "work_of_separation_J_per_m2": "The energy to part the interface into two relaxed slabs, with the film still strained.", "shortest_distance_across_A": "The shortest distance between an atom of the substrate and one of the film.", "interface_dipole_eV": "How far joining raises the film's levels against the substrate's, from where a common vacuum level puts them."}, "search": ["the learned potential PET-MAD, with D3's dispersion, relaxed 32 placings, and has a work of separation of 0.69 J/m² for this one", "Sr₂Ta₂O₇ ends, before relaxing and in one cell of its face, in SrO₂, TaO at 1.6 Å", "Al₂TiO₅ ends, before relaxing and in one cell of its face, in O₂, Al₂ at 0.9 Å, TiO₂ at 1.3 Å, O₂ at 1.9 Å"], "other_endings": [], "bonding": "shortest distance across 2.64 Å (O–Sr, the film's atom first); contacts within 1.17 times their covalent radii and 0.7 Å of both atoms' shortest: O–Sr 4.4 per nm² at 2.64–2.71 Å", "structure": {"cell_A": [[3.955, 5.689, 0.0], [-7.91, 5.689, 0.0], [0.0, 0.0, 60.48]], "symbols": "Sr O O Ta O O O Ta Sr O O O O Sr Ta O O O Ta O O Sr Sr O O Ta O O O Ta Sr O O O O Sr Ta O O O Ta O O Sr Sr O O Ta O O O Ta Sr O O O O Sr Ta O O O Ta O O Sr Sr O O Ta O O O Ta Sr O O O O Sr Ta O O O Ta O O Sr Sr O O Ta O O O Ta Sr O O O O Sr Ta O O O Ta O O Sr Sr O O Ta O O O Ta Sr O O O O Sr Ta O O O Ta O O Sr O O Al Al Ti O O O O O O Ti Al Al O O O O Al Al Ti O O O O O O Ti Al Al O O O O Al Al Ti O O O O O O Ti Al Al O O O O Al Al Ti O O O O O O Ti Al Al O O O O Al Al Ti O O O O O O Ti Al Al O O O O Al Al Ti O O O O O O Ti Al Al O O O O Al Al Ti O O O O O O Ti Al Al O O O O Al Al Ti O O O O O O Ti Al Al O O", "substrate_atoms": 132, "positions_from_the_learned_potential_A": [[-3.95, 9.95, 8.07], [-1.98, 8.55, 7.57], [-1.98, 5.66, 7.58], [-1.98, 7.11, 8.69], [-3.95, 7.11, 9.05], [-1.98, 8.51, 10.41], [-1.98, 5.72, 10.42], [-5.93, 4.27, 11.64], [-3.95, 7.11, 11.65], [-3.95, 9.96, 11.85], [-1.98, 8.53, 13.13], [-1.98, 5.69, 13.13], [-0.0, 7.11, 14.41], [-3.95, 4.27, 14.59], [-1.98, 7.11, 14.63], [-1.98, 8.58, 15.84], [-5.93, 5.64, 15.84], [-3.95, 4.27, 17.2], [-1.98, 9.96, 17.48], [-1.98, 8.6, 18.75], [-5.93, 5.63, 18.75], [-0.0, 7.11, 18.92], [-1.98, 9.96, 20.94], [-3.95, 8.47, 21.1], [-3.95, 5.75, 21.1], [-3.95, 7.11, 22.37], [-1.98, 7.11, 22.66], [-0.0, 8.49, 24.02], [-0.0, 5.74, 24.02], [-3.95, 9.96, 25.23], [-1.98, 7.11, 25.27], [-5.93, 4.27, 25.44], [-3.95, 8.53, 26.72], [-3.95, 5.69, 26.72], [-1.99, 7.14, 28.01], [-5.93, 4.27, 28.24], [-3.96, 7.12, 28.25], [-3.98, 8.59, 29.42], [-3.92, 11.3, 29.37], [-1.96, 9.87, 30.91], [-3.98, 10.01, 31.13], [-3.8, 2.99, 32.41], [-3.91, 5.84, 32.25], [-1.99, 7.42, 32.41], [0.0, 4.26, 8.07], [1.98, 2.86, 7.57], [-5.93, 5.66, 7.58], [-5.93, 7.11, 8.69], [0.0, 1.42, 9.05], [-5.94, 8.51, 10.41], [-5.93, 5.72, 10.42], [1.98, 4.27, 11.64], [0.01, 1.42, 11.65], [0.0, 4.27, 11.85], [1.98, 2.84, 13.13], [-5.93, 5.69, 13.13], [-3.95, 7.11, 14.41], [-3.95, 9.96, 14.59], [-5.93, 7.11, 14.63], [1.98, 2.89, 15.84], [1.98, 5.64, 15.84], [-3.95, 9.96, 17.2], [1.98, 4.27, 17.48], [1.98, 2.91, 18.75], [1.98, 5.63, 18.75], [-3.95, 7.11, 18.92], [1.98, 4.27, 20.94], [0.0, 2.78, 21.1], [0.0, 0.06, 21.1], [-0.0, 1.42, 22.37], [-5.93, 7.11, 22.66], [-3.95, 8.49, 24.02], [-3.95, 5.74, 24.02], [0.0, 4.27, 25.23], [-5.93, 7.11, 25.27], [1.98, 4.27, 25.44], [-0.0, 2.84, 26.72], [0.0, 0.0, 26.72], [-5.93, 7.13, 27.98], [1.97, 4.29, 28.21], [0.01, 1.43, 28.24], [-0.04, 2.84, 29.49], [-0.02, 5.64, 29.41], [1.94, 4.44, 30.77], [-0.0, 4.36, 31.21], [-4.08, 8.63, 32.29], [-0.06, 0.14, 32.16], [-5.98, 7.13, 32.79], [-3.95, 4.26, 8.07], [-1.98, 2.86, 7.57], [1.98, 5.66, 7.58], [1.98, 7.11, 8.69], [0.0, 7.11, 9.05], [-1.98, 2.82, 10.41], [1.98, 5.72, 10.42], [-1.97, 4.27, 11.64], [0.01, 7.11, 11.65], [-3.95, 4.27, 11.85], [-1.98, 2.84, 13.13], [1.98, 5.69, 13.13], [-0.0, 1.42, 14.41], [-0.0, 4.27, 14.59], [-1.98, 1.42, 14.63], [-1.98, 2.89, 15.84], [-1.98, 5.64, 15.84], [-0.0, 4.27, 17.2], [-1.98, 4.27, 17.48], [-1.98, 2.91, 18.75], [-1.98, 5.63, 18.75], [-0.0, 1.42, 18.92], [-1.98, 4.27, 20.94], [0.0, 8.47, 21.1], [0.0, 5.75, 21.1], [-0.0, 7.11, 22.37], [-1.98, 1.42, 22.66], [-0.0, 2.8, 24.02], [-0.0, 0.05, 24.02], [-3.95, 4.27, 25.23], [-1.98, 1.42, 25.27], [-1.98, 4.27, 25.44], [0.0, 8.53, 26.72], [-0.0, 5.69, 26.72], [1.98, 7.09, 28.03], [-1.98, 4.28, 28.24], [-0.01, 7.12, 28.24], [-3.9, 2.84, 29.49], [-3.97, 5.61, 29.39], [-1.96, 4.26, 30.8], [-3.93, 4.37, 31.2], [0.0, 2.96, 32.39], [-0.03, 5.83, 32.31], [-1.97, 1.55, 31.54], [1.04, 4.3, 52.9], [-1.24, 6.0, 52.91], [-2.42, 6.82, 51.87], [2.21, 3.47, 51.86], [-2.08, 2.3, 51.87], [-6.4, 7.54, 51.7], [-3.7, 5.61, 51.71], [-6.04, 5.15, 51.07], [-1.09, 3.73, 50.87], [1.39, 4.07, 50.33], [-1.6, 6.22, 50.33], [-5.05, 6.57, 50.3], [-2.54, 4.76, 49.87], [0.35, 2.68, 49.87], [-6.13, 7.36, 49.04], [-3.97, 5.78, 49.05], [-0.06, 2.96, 48.15], [-2.12, 4.49, 48.15], [-3.5, 5.46, 47.29], [1.32, 1.99, 47.29], [-1.09, 3.72, 46.87], [-7.48, 6.18, 46.81], [-4.6, 4.11, 46.81], [-5.05, 6.57, 46.38], [-2.08, 2.3, 46.08], [0.35, 2.69, 45.65], [-2.53, 4.76, 45.65], [-6.04, 5.15, 45.59], [-3.63, 3.41, 45.17], [-0.54, 1.19, 45.17], [-7.1, 5.89, 44.29], [-4.97, 4.41, 44.29], [0.96, 4.41, 43.45], [-1.16, 5.89, 43.45], [-2.51, 6.88, 42.57], [2.31, 3.41, 42.57], [-2.08, 2.3, 42.14], [-6.49, 7.6, 42.08], [-3.61, 5.54, 42.08], [-6.04, 5.15, 41.66], [-1.09, 3.72, 41.35], [1.34, 4.11, 40.93], [-1.54, 6.18, 40.93], [-5.05, 6.57, 40.87], [-2.64, 4.83, 40.44], [0.45, 2.62, 40.44], [-6.09, 7.33, 39.58], [-4.01, 5.8, 39.57], [0.01, 2.96, 38.67], [-2.2, 4.49, 38.66], [-3.6, 5.51, 37.87], [-6.5, 7.63, 37.89], [-1.1, 3.71, 37.42], [-7.51, 6.21, 37.39], [-4.59, 4.09, 37.32], [-5.01, 6.55, 36.87], [-0.23, 5.24, 36.69], [0.28, 2.82, 36.01], [-2.46, 4.62, 35.94], [-6.1, 5.19, 35.95], [-3.85, 3.56, 35.69], [-0.5, 1.19, 35.9], [-7.15, 6.14, 34.86], [-5.07, 4.4, 34.75], [-0.94, 1.45, 52.9], [-3.22, 3.15, 52.91], [-4.39, 3.98, 51.87], [0.23, 0.63, 51.86], [-0.1, 5.15, 51.87], [-4.42, 10.38, 51.7], [-1.73, 8.45, 51.71], [-4.07, 8.0, 51.07], [0.88, 6.57, 50.87], [-0.59, 1.23, 50.33], [-3.57, 3.38, 50.33], [-3.07, 9.41, 50.3], [-0.56, 7.61, 49.87], [2.33, 5.53, 49.87], [-4.15, 10.2, 49.04], [-1.99, 8.62, 49.05], [1.92, 5.8, 48.15], [-0.15, 7.33, 48.15], [-1.52, 8.31, 47.29], [3.29, 4.83, 47.29], [0.88, 6.57, 46.87], [-5.5, 9.03, 46.81], [-2.62, 6.96, 46.81], [-3.07, 9.42, 46.38], [-0.1, 5.15, 46.08], [2.32, 5.53, 45.65], [-0.55, 7.6, 45.65], [-4.06, 7.99, 45.59], [-1.65, 6.26, 45.17], [1.44, 4.04, 45.17], [-5.12, 8.73, 44.29], [-3.0, 7.25, 44.29], [-1.02, 1.57, 43.45], [-3.14, 3.04, 43.45], [-4.49, 4.04, 42.57], [0.33, 0.57, 42.57], [-0.1, 5.14, 42.14], [-4.51, 10.45, 42.08], [-1.63, 8.38, 42.08], [-4.06, 7.99, 41.66], [0.88, 6.57, 41.35], [-0.64, 1.27, 40.93], [-3.52, 3.34, 40.93], [-3.07, 9.41, 40.87], [-0.66, 7.68, 40.44], [2.43, 5.46, 40.44], [-4.1, 10.18, 39.57], [-2.04, 8.64, 39.57], [1.95, 5.74, 38.67], [-0.18, 7.4, 38.66], [-1.6, 8.37, 37.87], [-4.55, 10.46, 37.87], [0.89, 6.57, 37.44], [-5.5, 9.01, 37.37], [-2.54, 6.9, 37.35], [-3.08, 9.4, 36.85], [-1.91, 2.16, 36.71], [2.27, 5.51, 36.0], [-0.39, 7.58, 35.94], [-3.96, 7.92, 35.93], [-1.62, 6.24, 35.88], [1.64, 3.88, 35.79], [-5.16, 8.61, 34.81], [-2.79, 7.13, 34.82]], "relaxed_positions_A": [[-3.95, 9.95, 8.07], [-1.98, 8.55, 7.57], [-1.98, 5.66, 7.58], [-1.98, 7.11, 8.69], [-3.95, 7.11, 9.05], [-1.98, 8.51, 10.41], [-1.98, 5.72, 10.42], [-5.93, 4.27, 11.64], [-3.95, 7.11, 11.65], [-3.95, 9.96, 11.85], [-1.98, 8.53, 13.13], [-1.98, 5.69, 13.13], [0.0, 7.11, 14.41], [-3.95, 4.27, 14.59], [-1.98, 7.11, 14.63], [-1.98, 8.58, 15.84], [-5.93, 5.64, 15.84], [-3.95, 4.27, 17.2], [-1.98, 9.96, 17.48], [-1.98, 8.6, 18.75], [-5.93, 5.63, 18.75], [0.0, 7.11, 18.92], [-1.98, 9.96, 20.94], [-3.95, 8.47, 21.1], [-3.95, 5.75, 21.1], [-3.95, 7.11, 22.37], [-1.98, 7.11, 22.66], [0.0, 8.49, 24.02], [0.0, 5.74, 24.02], [-3.95, 9.96, 25.23], [-1.98, 7.11, 25.27], [-5.93, 4.27, 25.44], [-3.95, 8.53, 26.72], [-3.95, 5.69, 26.72], [-1.98, 7.12, 28.03], [-5.94, 4.26, 28.21], [-3.96, 7.11, 28.23], [-3.95, 8.57, 29.43], [-3.97, 11.29, 29.37], [-1.96, 9.87, 30.87], [-3.99, 9.99, 31.1], [-3.8, 2.97, 32.43], [-3.95, 5.82, 32.24], [-1.98, 7.32, 32.07], [0.0, 4.26, 8.07], [1.98, 2.86, 7.57], [-5.93, 5.66, 7.58], [-5.93, 7.11, 8.69], [0.0, 1.42, 9.05], [-5.94, 8.51, 10.41], [-5.93, 5.72, 10.42], [1.98, 4.27, 11.64], [0.01, 1.42, 11.65], [0.0, 4.27, 11.85], [1.98, 2.84, 13.13], [-5.93, 5.69, 13.13], [-3.95, 7.11, 14.41], [-3.95, 9.96, 14.59], [-5.93, 7.11, 14.63], [1.98, 2.89, 15.84], [1.98, 5.64, 15.84], [-3.95, 9.96, 17.2], [1.98, 4.27, 17.48], [1.98, 2.91, 18.75], [1.98, 5.63, 18.75], [-3.95, 7.11, 18.92], [1.98, 4.27, 20.94], [0.0, 2.78, 21.1], [0.0, 0.06, 21.1], [0.0, 1.42, 22.37], [-5.93, 7.11, 22.66], [-3.95, 8.49, 24.02], [-3.95, 5.74, 24.02], [0.0, 4.27, 25.23], [-5.93, 7.11, 25.27], [1.98, 4.27, 25.44], [0.0, 2.84, 26.72], [0.0, 0.0, 26.72], [-5.94, 7.14, 28.01], [1.97, 4.26, 28.19], [0.0, 1.43, 28.22], [-0.09, 2.82, 29.51], [0.02, 5.64, 29.43], [1.93, 4.29, 30.78], [-0.01, 4.33, 31.2], [-4.0, 8.61, 32.28], [-0.11, 0.12, 32.13], [-6.0, 7.17, 32.53], [-3.95, 4.26, 8.07], [-1.98, 2.86, 7.57], [1.98, 5.66, 7.58], [1.98, 7.11, 8.69], [0.0, 7.11, 9.05], [-1.98, 2.82, 10.41], [1.98, 5.72, 10.42], [-1.97, 4.27, 11.64], [0.01, 7.11, 11.65], [-3.95, 4.27, 11.85], [-1.98, 2.84, 13.13], [1.98, 5.69, 13.13], [0.0, 1.42, 14.41], [0.0, 4.27, 14.59], [-1.98, 1.42, 14.63], [-1.98, 2.89, 15.84], [-1.98, 5.64, 15.84], [0.0, 4.27, 17.2], [-1.98, 4.27, 17.48], [-1.98, 2.91, 18.75], [-1.98, 5.63, 18.75], [0.0, 1.42, 18.92], [-1.98, 4.27, 20.94], [0.0, 8.47, 21.1], [0.0, 5.75, 21.1], [0.0, 7.11, 22.37], [-1.98, 1.42, 22.66], [0.0, 2.8, 24.02], [0.0, 0.05, 24.02], [-3.95, 4.27, 25.23], [-1.98, 1.42, 25.27], [-1.98, 4.27, 25.44], [0.0, 8.53, 26.72], [0.0, 5.69, 26.72], [1.98, 7.1, 28.01], [-1.98, 4.28, 28.21], [-0.0, 7.11, 28.22], [-3.89, 2.81, 29.52], [-3.98, 5.6, 29.4], [-1.97, 4.33, 30.8], [-3.95, 4.35, 31.19], [-0.1, 2.95, 32.42], [0.02, 5.79, 32.32], [-1.99, 1.53, 31.4], [1.07, 4.31, 52.73], [-1.22, 6.01, 52.74], [-2.39, 6.84, 51.7], [2.24, 3.49, 51.69], [-2.06, 2.32, 51.7], [-6.37, 7.55, 51.52], [-3.68, 5.62, 51.54], [-6.02, 5.17, 50.9], [-1.07, 3.74, 50.7], [1.41, 4.09, 50.15], [-1.57, 6.24, 50.16], [-5.02, 6.59, 50.12], [-2.51, 4.78, 49.7], [0.38, 2.7, 49.7], [-6.1, 7.38, 48.87], [-3.94, 5.79, 48.87], [-0.04, 2.98, 47.97], [-2.1, 4.5, 47.97], [-3.48, 5.48, 47.12], [1.34, 2.0, 47.12], [-1.07, 3.74, 46.69], [-7.45, 6.2, 46.63], [-4.57, 4.13, 46.63], [-5.02, 6.59, 46.21], [-2.05, 2.32, 45.9], [0.37, 2.7, 45.48], [-2.51, 4.78, 45.48], [-6.01, 5.16, 45.42], [-3.6, 3.43, 44.99], [-0.51, 1.21, 44.99], [-7.07, 5.9, 44.11], [-4.95, 4.42, 44.11], [0.98, 4.43, 43.27], [-1.14, 5.9, 43.27], [-2.49, 6.9, 42.39], [2.33, 3.43, 42.39], [-2.06, 2.32, 41.96], [-6.46, 7.62, 41.91], [-3.58, 5.55, 41.91], [-6.01, 5.16, 41.48], [-1.07, 3.74, 41.17], [1.36, 4.13, 40.75], [-1.52, 6.2, 40.75], [-5.02, 6.59, 40.69], [-2.61, 4.85, 40.26], [0.48, 2.63, 40.26], [-6.06, 7.35, 39.4], [-3.99, 5.82, 39.4], [0.01, 2.99, 38.53], [-2.17, 4.5, 38.5], [-3.57, 5.52, 37.68], [-6.51, 7.67, 37.7], [-1.08, 3.73, 37.24], [-7.49, 6.24, 37.24], [-4.54, 4.11, 37.14], [-4.97, 6.58, 36.72], [-0.18, 5.25, 36.5], [0.34, 2.81, 35.94], [-2.42, 4.62, 35.78], [-6.06, 5.21, 35.78], [-3.81, 3.57, 35.47], [-0.46, 1.2, 35.72], [-7.11, 6.17, 34.71], [-5.04, 4.43, 34.6], [-0.91, 1.47, 52.73], [-3.19, 3.17, 52.74], [-4.37, 3.99, 51.7], [0.26, 0.64, 51.69], [-0.08, 5.16, 51.7], [-4.4, 10.4, 51.52], [-1.7, 8.47, 51.54], [-4.04, 8.01, 50.9], [0.91, 6.59, 50.7], [-0.57, 1.24, 50.15], [-3.55, 3.39, 50.16], [-3.04, 9.43, 50.12], [-0.53, 7.62, 49.7], [2.35, 5.54, 49.7], [-4.12, 10.22, 48.87], [-1.96, 8.64, 48.87], [1.94, 5.82, 47.97], [-0.12, 7.35, 47.97], [-1.5, 8.32, 47.12], [3.32, 4.85, 47.12], [0.91, 6.58, 46.69], [-5.47, 9.04, 46.63], [-2.59, 6.97, 46.63], [-3.05, 9.43, 46.21], [-0.08, 5.16, 45.9], [2.35, 5.55, 45.48], [-0.53, 7.62, 45.48], [-4.03, 8.01, 45.42], [-1.62, 6.27, 44.99], [1.47, 4.05, 44.99], [-5.1, 8.75, 44.11], [-2.97, 7.27, 44.11], [-0.99, 1.58, 43.27], [-3.12, 3.06, 43.27], [-4.46, 4.05, 42.39], [0.36, 0.58, 42.39], [-0.08, 5.16, 41.96], [-4.48, 10.46, 41.91], [-1.61, 8.4, 41.91], [-4.03, 8.01, 41.48], [0.91, 6.58, 41.17], [-0.62, 1.28, 40.75], [-3.49, 3.35, 40.75], [-3.04, 9.43, 40.69], [-0.63, 7.69, 40.26], [2.46, 5.48, 40.26], [-4.07, 10.2, 39.4], [-2.01, 8.66, 39.39], [1.97, 5.77, 38.52], [-0.13, 7.4, 38.51], [-1.55, 8.37, 37.67], [-4.52, 10.48, 37.69], [0.92, 6.59, 37.25], [-5.49, 9.06, 37.23], [-2.49, 6.9, 37.18], [-3.05, 9.41, 36.69], [-1.89, 2.18, 36.52], [2.31, 5.52, 35.87], [-0.38, 7.6, 35.84], [-3.92, 7.93, 35.72], [-1.59, 6.25, 35.68], [1.67, 3.9, 35.64], [-5.16, 8.62, 34.66], [-2.74, 7.14, 34.64]], "largest_force_eV_per_A": 0.042}, "run_times": ["structure search with the learned potential PET-MAD and D3 (260 atoms): 814 s on 16 vCPUs (AMD EPYC).", "r²SCAN+rVV10 potentials and edges of a bulk crystal in our DFT code, 2 runs (16 to 22 atoms): 7 s each on 16 vCPUs (AMD EPYC).", "HSE06 band edges of a bulk crystal in our DFT code (22 atoms): 16 s on 60 vCPUs (Intel Xeon).", "HSE06 band edges of a bulk crystal in our DFT code (16 atoms): 11 s on 16 vCPUs (AMD EPYC).", "r²SCAN+rVV10 relaxation of a slab in our DFT code, 3 runs (128 to 260 atoms): 71 to 994 s each on 16 vCPUs (Intel Xeon).", "r²SCAN+rVV10 single point of a slab in our DFT code, 3 runs (128 to 260 atoms): 68 to 417 s each on 16 vCPUs (AMD EPYC, Intel Xeon)."]}